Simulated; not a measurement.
{"material": "P6₃/mmc LiNbO₂(0001) on Fd-3m MgAl₂O₄(111)", "family": "junctions of semiconductors and insulators", "design": {"substrate": "MgAl2O4", "film": "LiNbO2", "fit": 1}, "method": "One abrupt interface between two stoichiometric slabs in vacuum, at 0 K, with the film strained to the substrate. Indices are on the axes of each space group's standard setting. Each crystal was relaxed beforehand in r²SCAN+rVV10 in VASP. The learned potential PET-MAD ranked its faces and endings, and with D3 chose the arrangement, and but for magnetic metals and some other magnets set the film's thinning and inner displacements and each slab's far face, which DFT holds as they are. r²SCAN+rVV10 in our DFT code (PAW, 480 eV, dipole correction) relaxed up to 6 Å on each side of the interface, and the same atoms of each slab alone, for up to three pairs of endings. The values are those of the pair with the highest work of separation less the cost of its two cuts, which is the potential's less what the bare slabs gain in DFT. Band edges are those of the unstrained bulk crystals in HSE06, plus any spin–orbit shift from r²SCAN in VASP, lined up by the atoms' potentials in each slab's middle, and followed to the interface along any field there.", "check_against_measurements": {"summary": "The valence offsets were compared with published measurements on 103 pairs, whatever face was measured, and the conduction offsets on 40, many of them derived from measured gaps. They were 0.91 and 0.93 eV off (root mean square). Half of the valence offsets were within 0.38 eV, but 19 missed by over 1 eV, and the worst by 3.9 eV. Sorted afterwards, those with a face that is said to be made neutral by a partly filled plane, or with a warning of a field, did no better than predicting no change, and those with a gap of over 6 eV were about 1.2 eV off. The work and the dipole are unchecked. About a fifth of the library was added after this comparison: most of its magnets, ordered alloys and semimetals, every crystal of over 24 atoms, and those with Pr, Nd or a noble gas.", "properties": {"valence offset": {"bar": "missed, with a mean error in a change of 0.92 eV, against a bar of 0.35 and 1.76 for predicting no change", "least_change_taken_as_resolved": "0.95 eV"}, "conduction offset": {"bar": "missed, with a mean error in a change of 0.70 eV, against a bar of 0.35 and 1.42 for predicting no change", "least_change_taken_as_resolved": "0.95 eV"}}}, "known_limit": "Our DFT code often warns that a k-mesh, which is shifted off Γ, lacks the crystal's symmetry. For 107 bulk crystals with that warning, the HSE06 gaps were within 0.1 eV of VASP's. Its effect on the slabs is untested.", "warnings": ["Nothing tests how far the two crystals would react in time, or whether this interface could be grown. Other faces, endings or oxygen contents can give very different values."], "caution": "Some of these results are doubtful; see the notes after them.", "substrate": {"formula": "MgAl2O4", "space_group": "Fd-3m", "lattice_lengths_A": [8.062, 8.062, 8.062], "face": "(111)", "cells_in_the_ending": 2, "outer_planes_before_relaxing": "Al, Mg₂ at 0.6 Å, O₈ at 1.3 Å, Al₆ at 2.3 Å", "on_the_relaxed_bare_face": "each element's outermost atom lies at a depth of 0.0 Å for Al, 0.3 Å for Mg and 0.6 Å for O", "hse06_gap_eV": 7.27, "r2scan_rvv10_gap_without_spin_orbit_coupling_eV": 6.22, "spin_orbit_coupling_included": false, "bare_ionisation_energy_eV": 5.28, "bare_electron_affinity_eV": -1.99}, "film": {"formula": "LiNbO2", "space_group": "P6_3/mmc", "lattice_lengths_A": [2.896, 2.896, 10.366], "face": "(0001)", "cells_in_the_ending": 2, "outer_planes_before_relaxing": "Li, O₂ at 1.3 Å, Nb₂ at 2.6 Å", "on_the_relaxed_bare_face": "each element's outermost atom lies at a depth of 0.0 Å for Li, 0.9 Å for O and 2.2 Å for Nb", "note": "The lattice lengths are the unstrained crystal's, and the bare levels the strained film's.", "hse06_gap_eV": 2.36, "r2scan_rvv10_gap_without_spin_orbit_coupling_eV": 1.85, "spin_orbit_coupling_included": true, "bare_ionisation_energy_eV": 1.62, "bare_electron_affinity_eV": -0.74}, "fit": "8 cells of LiNbO₂(0001) on 2 of MgAl₂O₄(111), with [11-20] along [1-10], in 56.3 Å² and 240 atoms; the film is strained by −1.6% and −1.6% in the plane and +0.6% along its normal", "values": {"valence_offset_eV": 3.01, "conduction_offset_eV": -1.9, "work_of_separation_J_per_m2": 3.52, "shortest_distance_across_A": 1.73, "interface_dipole_eV": -0.65, "alignment": "straddling (type I), with the lower conduction edge in LiNbO₂ and the higher valence edge in LiNbO₂"}, "standard_errors": {"valence_offset_eV": 0.13, "conduction_offset_eV": 0.13, "interface_dipole_eV": 0.13}, "definitions": {"valence_offset_eV": "The film's valence edge less the substrate's.", "conduction_offset_eV": "The film's conduction edge less the substrate's.", "work_of_separation_J_per_m2": "The energy to part the interface into two relaxed slabs, with the film still strained.", "shortest_distance_across_A": "The shortest distance between an atom of the substrate and one of the film.", "interface_dipole_eV": "How far joining raises the film's levels against the substrate's, from where a common vacuum level puts them.", "standard_errors": "Rough allowances for tied endings, a field in a slab, charge in r²SCAN's bands or a semimetal's gap on the k-mesh. They aren't statistical, and leave out the method's own error."}, "search": ["the learned potential PET-MAD, with D3's dispersion, relaxed 32 placings, and has a work of separation of 3.63 J/m² for this one", "MgAl₂O₄(111) is made neutral by a partly filled outer plane, and ends, before relaxing and in 2 cells of its face, in Al, Mg₂ at 0.6 Å, O₈ at 1.3 Å, Al₆ at 2.3 Å", "LiNbO₂(0001) is made neutral by a partly filled outer plane, and ends, before relaxing and in 2 cells of its face, in Li, O₂ at 1.3 Å, Nb₂ at 2.6 Å"], "other_endings": [], "bonding": "shortest distance across 1.73 Å (O–Al, the film's atom first); contacts within 1.17 times their covalent radii and 0.7 Å of both atoms' shortest: O–Al 1.8 per nm² at 1.73 Å, Li–O 16.0 per nm² at 1.73–2.21 Å, O–Mg 5.3 per nm² at 2.24–2.37 Å, Li–Al 5.3 per nm² at 2.39–2.42 Å", "structure": {"cell_A": [[-2.85, 4.937, 0.0], [-8.551, -4.937, 0.0], [0.0, 0.0, 53.76]], "symbols": "Al Mg Mg O O O O O O O O Al Al Al Al Al Al O O O O O O O O Mg Mg Al Al Mg Mg O O O O O O O O Al Al Al Al Al Al O O O O O O O O Mg Mg Al Al Mg Mg O O O O O O O O Al Al Al Al Al Al O O O O O O O O Mg Mg Al Al Mg Mg O O O O O O O O Al Al Al Al Al Al O O O O O O O O Mg Mg Al Li O O Nb Nb O O Li Li O O Nb Nb O O Li Li O O Nb Nb O O Li Li O O Nb Nb O O Li Li O O Nb Nb O O Li Li O O Nb Nb O O Li Li O O Nb Nb O O Li Li O O Nb Nb O O Li Li O O Nb Nb O O Li Li O O Nb Nb O O Li Li O O Nb Nb O O Li Li O O Nb Nb O O Li Li O O Nb Nb O O Li Li O O Nb Nb O O Li Li O O Nb Nb O O Li Li O O Nb Nb O O Li", "substrate_atoms": 112, "positions_from_the_learned_potential_A": [[-5.71, 3.28, 7.43], [-8.65, 1.59, 7.81], [-2.75, 1.71, 7.89], [-7.18, -2.41, 8.51], [-4.18, -2.41, 8.23], [-8.53, -0.07, 8.52], [-4.41, 2.51, 8.22], [-9.87, -2.41, 8.56], [-2.88, -0.14, 8.21], [-2.87, 4.93, 8.54], [-5.69, 0.01, 8.55], [-4.37, -0.79, 9.52], [-4.16, 4.18, 9.55], [-5.72, 1.55, 9.52], [-9.93, -0.8, 9.41], [-7.17, -0.85, 9.38], [-8.51, -3.26, 9.41], [-2.85, -1.64, 10.31], [-8.52, -1.63, 10.49], [-6.94, 0.78, 10.65], [-7.32, -4.22, 10.64], [-5.65, -1.46, 10.65], [-1.31, 0.7, 10.65], [-4.38, 0.76, 10.59], [-2.9, 3.45, 10.65], [-8.59, 1.62, 11.22], [-2.81, 1.67, 11.27], [-8.54, -4.93, 11.82], [-5.72, -0.01, 11.84], [-5.7, 3.29, 12.34], [-8.55, -1.65, 12.38], [-4.43, -0.73, 13.06], [-1.27, -0.73, 13.06], [-5.7, 1.47, 13.06], [-10.13, -0.73, 13.06], [-6.97, -0.73, 13.06], [-8.55, -3.47, 13.06], [-5.7, -3.29, 13.19], [-2.85, 1.65, 13.19], [-1.43, 0.82, 14.17], [-7.13, -4.11, 14.17], [-2.85, 3.29, 14.17], [-7.13, 0.82, 14.17], [-4.28, 0.82, 14.17], [-5.7, -1.65, 14.17], [-0.0, -0.0, 15.14], [-5.7, -0.0, 15.14], [-4.12, 2.38, 15.27], [-4.43, -2.56, 15.27], [-2.85, 0.18, 15.27], [-6.97, -2.56, 15.27], [-1.58, 2.38, 15.27], [-8.55, 0.18, 15.27], [-2.85, -1.65, 15.91], [-8.55, -1.65, 15.91], [-5.7, -3.29, 16.49], [-2.85, 1.65, 16.49], [-0.0, -0.0, 17.07], [-5.7, -0.0, 17.07], [-1.58, 0.91, 17.72], [-6.97, -4.03, 17.72], [-2.85, 3.11, 17.72], [-7.28, 0.91, 17.72], [-4.12, 0.91, 17.72], [-5.7, -1.82, 17.72], [-2.85, -1.65, 17.84], [-8.55, -1.65, 17.84], [-7.13, -2.47, 18.82], [-4.28, -2.47, 18.82], [-8.55, 0.0, 18.82], [-4.28, 2.47, 18.82], [-1.43, 2.47, 18.82], [-2.85, -0.0, 18.82], [-5.7, -3.29, 19.8], [-2.85, 1.65, 19.8], [-9.82, -0.91, 19.92], [-1.58, -0.91, 19.92], [-8.55, -3.11, 19.92], [-4.12, -0.91, 19.92], [-7.28, -0.91, 19.92], [-5.7, 1.82, 19.92], [-11.4, 0.0, 20.55], [-5.7, -0.0, 20.57], [-5.69, 3.3, 21.11], [-8.56, -1.65, 21.14], [-5.73, -3.3, 21.73], [-2.83, 1.66, 21.74], [-7.29, -2.37, 22.37], [-6.98, 2.55, 22.35], [-8.55, -0.18, 22.38], [-4.43, 2.55, 22.34], [-9.81, -2.37, 22.36], [-2.85, -0.18, 22.33], [-11.4, 0.0, 22.49], [-5.71, -0.01, 22.54], [-4.22, -0.84, 23.41], [-1.39, -0.8, 23.47], [-5.69, 1.68, 23.4], [-10.01, -0.82, 23.49], [-7.2, -0.87, 23.46], [-8.57, -3.32, 23.49], [-2.83, -1.63, 24.4], [-8.58, -1.65, 24.5], [-6.97, 0.78, 24.64], [-7.21, -4.15, 24.57], [-5.68, -1.54, 24.58], [-1.34, 0.78, 24.54], [-4.41, 0.76, 24.61], [-2.86, 3.4, 24.56], [-8.56, 1.63, 25.5], [-2.82, 1.65, 25.42], [-5.69, -0.07, 25.5], [-4.2, -0.7, 46.33], [-4.22, 0.96, 45.48], [-7.1, 0.98, 45.41], [-4.25, 2.62, 44.15], [-4.23, -2.33, 44.09], [-4.25, 0.97, 42.8], [-7.08, 0.96, 42.77], [-4.24, -0.68, 41.52], [-5.66, 1.79, 41.53], [-4.24, 2.62, 40.26], [-4.24, -2.32, 40.26], [-4.24, 0.97, 38.92], [-7.09, 0.97, 38.92], [-4.24, 2.62, 37.59], [-4.24, -2.32, 37.59], [-4.24, -0.68, 36.31], [-5.66, 1.79, 36.31], [-4.24, 0.97, 35.04], [-7.09, 0.97, 35.04], [-4.24, 2.62, 33.71], [-4.24, -2.32, 33.71], [-4.24, 0.97, 32.37], [-7.09, 0.97, 32.37], [-4.24, -0.67, 31.11], [-5.66, 1.79, 31.11], [-4.23, 2.62, 29.85], [-4.23, -2.32, 29.86], [-4.22, 0.98, 28.51], [-7.1, 0.97, 28.53], [-4.23, 2.62, 27.17], [-4.27, -2.34, 27.21], [-5.75, 2.65, 26.0], [-2.78, 1.77, 46.33], [-2.79, 3.42, 45.48], [-2.83, -1.49, 45.41], [-8.52, -4.79, 44.15], [-2.8, 0.14, 44.09], [-2.82, 3.44, 42.8], [-2.8, -1.51, 42.77], [-2.82, 1.79, 41.52], [-1.38, -0.68, 41.53], [-8.51, -4.79, 40.26], [-2.81, 0.15, 40.26], [-2.81, 3.44, 38.92], [-2.81, -1.5, 38.92], [-8.51, -4.79, 37.59], [-2.81, 0.15, 37.59], [-2.81, 1.79, 36.31], [-1.39, -0.68, 36.31], [-2.81, 3.44, 35.04], [-2.81, -1.5, 35.04], [-8.51, -4.79, 33.71], [-2.81, 0.15, 33.71], [-2.81, 3.44, 32.37], [-2.81, -1.5, 32.37], [-2.81, 1.8, 31.11], [-1.38, -0.67, 31.11], [-8.51, -4.8, 29.86], [-2.81, 0.16, 29.85], [-2.8, 3.43, 28.51], [-2.81, -1.49, 28.52], [-8.49, -4.79, 27.23], [-2.79, 0.17, 27.18], [-1.04, -0.55, 25.86], [-9.9, -0.7, 46.33], [-7.07, -3.98, 45.48], [-1.4, 0.98, 45.41], [-7.1, -2.32, 44.15], [-9.93, -2.33, 44.09], [-7.1, -3.96, 42.8], [-1.38, 0.96, 42.77], [-9.95, -0.68, 41.52], [-8.51, -3.15, 41.53], [-7.09, -2.32, 40.26], [-9.94, -2.32, 40.26], [-7.09, -3.97, 38.92], [-1.39, 0.97, 38.92], [-7.09, -2.32, 37.59], [-9.94, -2.32, 37.59], [-9.94, -0.68, 36.31], [-8.51, -3.14, 36.31], [-7.09, -3.97, 35.04], [-1.39, 0.97, 35.04], [-7.09, -2.32, 33.71], [-9.94, -2.32, 33.71], [-7.09, -3.97, 32.37], [-1.39, 0.97, 32.37], [-9.93, -0.68, 31.1], [-8.51, -3.14, 31.11], [-7.09, -2.32, 29.85], [-9.92, -2.32, 29.84], [-7.08, -3.97, 28.53], [-1.38, 0.97, 28.52], [-7.05, -2.36, 27.19], [-9.94, -2.34, 27.17], [-8.45, -3.11, 25.88], [-5.63, -3.17, 46.33], [-5.64, -1.51, 45.48], [-8.53, -1.49, 45.41], [-5.67, 0.15, 44.15], [-8.5, 0.14, 44.09], [-5.68, -1.49, 42.8], [-8.5, -1.51, 42.77], [-5.67, -3.15, 41.52], [-7.08, -0.68, 41.53], [-5.66, 0.15, 40.26], [-8.51, 0.15, 40.26], [-5.66, -1.5, 38.92], [-8.51, -1.5, 38.92], [-5.66, 0.15, 37.59], [-8.51, 0.15, 37.59], [-5.66, -3.14, 36.31], [-7.09, -0.68, 36.31], [-5.66, -1.5, 35.04], [-8.51, -1.5, 35.04], [-5.66, 0.15, 33.71], [-8.51, 0.15, 33.71], [-5.66, -1.5, 32.37], [-8.51, -1.5, 32.37], [-5.66, -3.14, 31.12], [-7.09, -0.68, 31.11], [-5.65, 0.15, 29.85], [-8.5, 0.13, 29.85], [-5.66, -1.52, 28.53], [-8.5, -1.5, 28.48], [-5.66, 0.15, 27.21], [-8.52, 0.18, 27.19], [-9.86, -0.76, 25.88]], "relaxed_positions_A": [[-5.71, 3.28, 7.43], [-8.65, 1.59, 7.81], [-2.75, 1.71, 7.89], [-7.18, -2.41, 8.51], [-4.18, -2.41, 8.23], [-8.53, -0.07, 8.52], [-4.41, 2.51, 8.22], [-9.87, -2.41, 8.56], [-2.88, -0.14, 8.21], [-2.87, 4.93, 8.54], [-5.69, 0.01, 8.55], [-4.37, -0.79, 9.52], [-4.16, 4.18, 9.55], [-5.72, 1.55, 9.52], [-9.93, -0.8, 9.41], [-7.17, -0.85, 9.38], [-8.51, -3.26, 9.41], [-2.85, -1.64, 10.31], [-8.52, -1.63, 10.49], [-6.94, 0.78, 10.65], [-7.32, -4.22, 10.64], [-5.65, -1.46, 10.65], [-1.31, 0.7, 10.65], [-4.38, 0.76, 10.59], [-2.9, 3.45, 10.65], [-8.59, 1.62, 11.22], [-2.81, 1.67, 11.27], [-8.54, -4.93, 11.82], [-5.72, -0.01, 11.84], [-5.7, 3.29, 12.34], [-8.55, -1.65, 12.38], [-4.43, -0.73, 13.06], [-1.27, -0.73, 13.06], [-5.7, 1.47, 13.06], [-10.13, -0.73, 13.06], [-6.97, -0.73, 13.06], [-8.55, -3.47, 13.06], [-5.7, -3.29, 13.19], [-2.85, 1.65, 13.19], [-1.43, 0.82, 14.17], [-7.13, -4.11, 14.17], [-2.85, 3.29, 14.17], [-7.13, 0.82, 14.17], [-4.28, 0.82, 14.17], [-5.7, -1.65, 14.17], [0.0, 0.0, 15.14], [-5.7, 0.0, 15.14], [-4.12, 2.38, 15.27], [-4.43, -2.56, 15.27], [-2.85, 0.18, 15.27], [-6.97, -2.56, 15.27], [-1.58, 2.38, 15.27], [-8.55, 0.18, 15.27], [-2.85, -1.65, 15.91], [-8.55, -1.65, 15.91], [-5.7, -3.29, 16.49], [-2.85, 1.65, 16.49], [0.0, 0.0, 17.07], [-5.7, 0.0, 17.07], [-1.58, 0.91, 17.72], [-6.97, -4.03, 17.72], [-2.85, 3.11, 17.72], [-7.28, 0.91, 17.72], [-4.12, 0.91, 17.72], [-5.7, -1.82, 17.72], [-2.85, -1.65, 17.84], [-8.55, -1.65, 17.84], [-7.13, -2.47, 18.82], [-4.28, -2.47, 18.82], [-8.55, 0.0, 18.82], [-4.28, 2.47, 18.82], [-1.43, 2.47, 18.82], [-2.85, 0.0, 18.82], [-5.7, -3.29, 19.8], [-2.85, 1.65, 19.8], [-9.82, -0.91, 19.92], [-1.58, -0.91, 19.92], [-8.55, -3.11, 19.92], [-4.12, -0.91, 19.92], [-7.28, -0.91, 19.92], [-5.7, 1.82, 19.92], [-11.4, 0.0, 20.55], [-5.7, -0.0, 20.57], [-5.69, 3.3, 21.11], [-8.56, -1.65, 21.14], [-5.72, -3.3, 21.73], [-2.82, 1.66, 21.74], [-7.29, -2.38, 22.38], [-6.98, 2.55, 22.36], [-8.54, -0.18, 22.38], [-4.43, 2.55, 22.34], [-9.81, -2.36, 22.36], [-2.85, -0.18, 22.34], [-11.4, 0.0, 22.5], [-5.71, -0.01, 22.55], [-4.22, -0.84, 23.42], [-1.39, -0.8, 23.47], [-5.68, 1.69, 23.41], [-10.0, -0.82, 23.49], [-7.2, -0.87, 23.46], [-8.56, -3.32, 23.49], [-2.83, -1.62, 24.41], [-8.57, -1.65, 24.51], [-6.97, 0.78, 24.65], [-7.2, -4.15, 24.57], [-5.68, -1.54, 24.59], [-1.33, 0.78, 24.55], [-4.41, 0.76, 24.62], [-2.85, 3.4, 24.57], [-8.57, 1.63, 25.5], [-2.82, 1.65, 25.41], [-5.69, -0.07, 25.5], [-4.2, -0.7, 46.37], [-4.21, 0.95, 45.53], [-7.1, 0.97, 45.46], [-4.25, 2.62, 44.19], [-4.23, -2.33, 44.14], [-4.25, 0.97, 42.85], [-7.07, 0.96, 42.81], [-4.24, -0.68, 41.57], [-5.66, 1.78, 41.58], [-4.23, 2.61, 40.3], [-4.23, -2.32, 40.3], [-4.23, 0.97, 38.97], [-7.08, 0.97, 38.97], [-4.23, 2.61, 37.63], [-4.23, -2.32, 37.63], [-4.23, -0.68, 36.36], [-5.66, 1.79, 36.36], [-4.23, 0.97, 35.09], [-7.08, 0.97, 35.09], [-4.23, 2.61, 33.75], [-4.23, -2.32, 33.75], [-4.23, 0.97, 32.42], [-7.08, 0.97, 32.42], [-4.24, -0.67, 31.14], [-5.66, 1.79, 31.13], [-4.23, 2.62, 29.87], [-4.24, -2.32, 29.88], [-4.22, 0.98, 28.53], [-7.1, 0.97, 28.54], [-4.24, 2.62, 27.18], [-4.27, -2.34, 27.22], [-5.75, 2.61, 25.99], [-2.77, 1.77, 46.37], [-2.79, 3.42, 45.53], [-2.83, -1.49, 45.46], [-8.52, -4.79, 44.19], [-2.8, 0.14, 44.14], [-2.82, 3.44, 42.85], [-2.8, -1.51, 42.81], [-2.82, 1.79, 41.57], [-1.38, -0.68, 41.58], [-8.51, -4.79, 40.3], [-2.81, 0.15, 40.3], [-2.81, 3.44, 38.97], [-2.81, -1.5, 38.97], [-8.51, -4.79, 37.63], [-2.81, 0.15, 37.63], [-2.81, 1.79, 36.36], [-1.38, -0.68, 36.36], [-2.81, 3.44, 35.09], [-2.81, -1.5, 35.09], [-8.51, -4.79, 33.75], [-2.81, 0.15, 33.75], [-2.81, 3.44, 32.42], [-2.81, -1.5, 32.42], [-2.81, 1.79, 31.13], [-1.38, -0.68, 31.13], [-8.51, -4.8, 29.88], [-2.81, 0.15, 29.87], [-2.81, 3.43, 28.53], [-2.81, -1.49, 28.53], [-8.5, -4.79, 27.24], [-2.8, 0.17, 27.21], [-1.05, -0.56, 25.86], [-9.9, -0.7, 46.37], [-7.07, -3.98, 45.53], [-1.4, 0.97, 45.46], [-7.1, -2.32, 44.19], [-9.93, -2.33, 44.14], [-7.1, -3.96, 42.85], [-1.37, 0.96, 42.81], [-9.94, -0.68, 41.57], [-8.51, -3.15, 41.58], [-7.08, -2.32, 40.3], [-9.93, -2.32, 40.3], [-7.08, -3.97, 38.97], [-1.38, 0.97, 38.97], [-7.08, -2.32, 37.63], [-9.93, -2.32, 37.63], [-9.93, -0.68, 36.36], [-8.51, -3.15, 36.36], [-7.08, -3.97, 35.09], [-1.38, 0.97, 35.09], [-7.08, -2.32, 33.75], [-9.93, -2.32, 33.75], [-7.08, -3.97, 32.42], [-1.38, 0.97, 32.42], [-9.93, -0.68, 31.13], [-8.51, -3.14, 31.13], [-7.09, -2.32, 29.87], [-9.93, -2.32, 29.86], [-7.09, -3.97, 28.55], [-1.38, 0.97, 28.53], [-7.06, -2.36, 27.21], [-9.95, -2.34, 27.18], [-8.46, -3.12, 25.88], [-5.62, -3.17, 46.37], [-5.64, -1.51, 45.53], [-8.53, -1.49, 45.46], [-5.67, 0.15, 44.19], [-8.5, 0.14, 44.14], [-5.67, -1.5, 42.85], [-8.5, -1.51, 42.81], [-5.67, -3.15, 41.57], [-7.08, -0.68, 41.58], [-5.66, 0.15, 40.3], [-8.51, 0.15, 40.3], [-5.66, -1.5, 38.97], [-8.51, -1.5, 38.97], [-5.66, 0.15, 37.63], [-8.51, 0.15, 37.63], [-5.66, -3.15, 36.36], [-7.08, -0.68, 36.36], [-5.66, -1.5, 35.09], [-8.51, -1.5, 35.09], [-5.66, 0.15, 33.75], [-8.51, 0.15, 33.75], [-5.66, -1.5, 32.42], [-8.51, -1.5, 32.42], [-5.66, -3.15, 31.15], [-7.09, -0.68, 31.13], [-5.66, 0.14, 29.86], [-8.51, 0.13, 29.87], [-5.66, -1.52, 28.54], [-8.51, -1.5, 28.5], [-5.66, 0.14, 27.22], [-8.53, 0.18, 27.21], [-9.87, -0.76, 25.87]], "largest_force_eV_per_A": 0.069}, "notes_on_the_results": {"warnings": ["The slab of MgAl₂O₄ carries a field, by which its levels are put 0.88 eV lower at the interface than in its middle. The values are less sure for that.", "Alone, the slab of MgAl₂O₄ has states deep in its gap, as a face that isn't fully reconstructed does. Its bare levels, the dipole and the work may therefore be far from a real surface's, and so may the line-up where the crystals hardly bond.", "Alone, the slab of LiNbO₂ has states deep in its gap, as a face that isn't fully reconstructed does. Its bare levels, the dipole and the work may therefore be far from a real surface's, and so may the line-up where the crystals hardly bond.", "The joined cell has rearranged, moving an atom of Li in LiNbO₂ by 2.8 Å, and another search could end elsewhere."]}, "run_times": ["structure search with the learned potential PET-MAD and D3 (240 atoms): 938 s on 16 vCPUs (AMD EPYC).", "r²SCAN+rVV10 potentials and edges of a bulk crystal in our DFT code, 2 runs (8 to 14 atoms): 4 to 8 s each on 16 vCPUs (AMD EPYC).", "HSE06 band edges of a bulk crystal in our DFT code, 2 runs (8 to 14 atoms): 5 to 11 s each on 16 vCPUs (AMD EPYC, Intel Xeon).", "r²SCAN+rVV10 relaxation of a slab in our DFT code, 2 runs (112 to 240 atoms): 176 to 411 s each on 16 vCPUs (AMD EPYC, Intel Xeon).", "r²SCAN+rVV10 single point of a slab in our DFT code, 2 runs (112 to 240 atoms): 40 to 225 s each on 16 vCPUs (AMD EPYC, Intel Xeon).", "r²SCAN+rVV10 relaxation of a slab in our DFT code (128 atoms): 387 s on 16 vCPUs (Intel Xeon).", "r²SCAN+rVV10 single point of a slab in our DFT code (128 atoms): 158 s on 16 vCPUs (AMD EPYC)."]}